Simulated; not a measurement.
{"series": "Thermal ALD on NiAl(100) from Ni(CH2CHCH2)2", "what_changes": "the co-reactant", "about": "These values are gathered from the members' own records, and the series may have further members that aren't given here. A pair of members is compared in the methods that have both. The methods disagree on it if two put it in opposite orders, each by more than any stated margin, and it's otherwise too close to tell if one is within that margin. Signs are counted likewise. A percentage is null where the mean size is within the margin. Agreement between methods doesn't show that they're right.", "quantities": [{"quantity": "the lowest temperature at which the film grows, limited or not, in K", "methods_and_checks": ["Our own mean-field simulations of thermal ALD on one face of the film, every 25 °C from 50 to 650 °C, with rate constants from plane-wave DFT: rev-vdW-DF2's structures and vibrations, and each functional's single points. Doses are 10 Pa of the precursor for 2 s and 100 Pa of each co-reactant for 10 s. optB88-vdW is close kin to rev-vdW-DF2, and RPBE has no dispersion, which can give a molecule a false barrier to landing. The model has only the film's own surface and buries free carbon only where a quantity says so, so it can miss the decomposition that ends a real window. It assumes that by-products never return, so that an uphill cycle can run, that a dose of Si or B limits itself, and that just one layer of a compound film can react in a cycle, and mixes freely. It also assumes that H and a co-reactant's own species don't crowd the precursor's, though in DFT's layers they do. Many windows rest on that, so a note gives rev-vdW-DF2's value with shared crowding where it differs. Each cycle has its own list of steps, whose choice can change a carbon-bearing precursor's growth hundreds of times, and decide whether there is any. A full layer can jam, since a step's products need their whole size in it, which can give a false lack of growth. Growth can be very sensitive to those sizes: making one residue 7% smaller cut one cycle's a hundredfold, and giving fragments that differ only in H their own sizes, in place of one, moved some onsets by over 200 K, in several functionals alike. Growth counts as the film's where it's near its composition, the precursor doesn't go on depositing with its residues, and no one foreign solid stays favoured, with over one atom a nm² of its foreign elements on the face, through all the doses (in unlimited growth, the precursor's) of the last cycle, or of most of the last ones where they swing. One usually is after some dose, so a real film may be impure. Growth doesn't count as self-limited where a longer dose of the precursor, or of a co-reactant with Al or Zn, was found to raise the deposit steeply, to several layers. All four functionals put every checked deposition from a halide, a carbonyl or RuO4 too far uphill, by about half of its enthalpy's mean size, so a lack of growth, or etching, may be false even where they agree. This model missed our pass mark against published processes (70% of each outcome right, and temperatures within 50 K, better than guessing their median and 75% in order). So did an earlier version, whose cases guided its changes. It ran at its own doses, on flat faces, and is fitted to no case, but wasn't built blind to any. Growth counted, self-limited or not, at any temperature that the paper tried, unless one foreign solid stayed favoured. The figures are rev-vdW-DF2's. Its new cases are too few for a pass. Of 6 processes that grew the metal, it grew it in 3, but all of those are just old cases with one more dose. In 6 that grew an oxide or a nitride, it grew no metal, but nothing else either. For 7 precursors, its temperatures of decomposition were a mean 219 K from the published ones (42% of the absolute temperature; +162 K with its sign), or 120 K (23%; +40 K) if their carbon can become graphite, against 85 K for guessing their median. Many of the published ones are only upper bounds, and one is disputed. On the old cases, which are no test of the changes, it grew the metal in 19 of the 24 that did (RPBE in 4, and rev-vdW-DF2 in 2 if every adsorbate crowds every other), and wrongly in 3 of the 11 that didn't. It was off by 78 K (16%; +58 K) in 18 lowest reported temperatures of growth, against 47 K for guessing, and by 267 K (50%; +255 K) in 8 of decomposition, or 126 K (24%; +37 K) with graphite, against 86 K. Temperatures outside 50 to 650 °C count as those ends, and without graphite 9 of the 15 precursors didn't decompose below 650 °C. Most of the processes that grew the metal burn the ligands of Ru, Rh or Ir, and none confirms the model's growth from a chloride, or of a silicide or an aluminide. The model also missed our pass mark on published processes for Co, Cu, Ni, Pt, W and four nitrides, with no silicide or aluminide among them. They were listed beforehand, but the model was then changed after runs on closely related cycles, and a few weren't calculated. In rev-vdW-DF2 it grew the metal in 13 of 15 that did (7 if every adsorbate crowds every other, and 4 in RPBE), though two of those were only a Cu precursor's own decomposition. The count stayed at 13 until more of nitrogen's steps were added, which made it 14, but that came after these results had been seen, so the gain is no test. It grew the metal in just 2 of 12 more that had been set aside as poorer tests. It grew a conducting nitride in 2 of 10 that did, and only from 450 °C. Of 28 that gave an oxide, another nitride or nothing, it wrongly grew the conductor in 11 (4 with that crowding), and nothing in 14. With O₂ or O₃ as the only co-reactant, all 12 processes of Co, Cu, Ni and W really gave oxides, but it gave the metal in 7. It was off by a mean 122 K (23% of the absolute temperature; +89 K with its sign) in 11 lowest reported temperatures of growth, most of all on the nitrides, against 79 K for guessing their median. In 11 temperatures of decomposition, many only bounds and none on Cu or Ni, it was off by 264 K (51%; +264 K), or 135 K (26%; +84 K) with graphite, against 66 K. Those figures count as 650 °C the 2 that didn't grow below that, and the 7 that didn't decompose (1 with graphite)."], "members": [{"member": "Al(C2H5)3", "note": "None up to 923 K in rev-vdW-DF2, r²SCAN+rVV10, optB88-vdW and RPBE. Any metal from the precursor by itself grows at this compound face's rates, though it would soon cover the face, so such growth may be false. The precursor's carbon has no sink in the model's main runs, so any that stays shuts the face, and limits the growth by assumption. A lack of deposition by the precursor alone, or a window's upper end, is therefore no sign that it's stable. In the other limit, if its carbon can also become graphite with no barrier, which may be too easy, the precursor alone first goes on depositing at 575 °C in rev-vdW-DF2. Only bare C atoms and chains become graphite, so any other fragments can jam the face, and delay that by over 100 K."}, {"member": "Al(CH3)2Cl and then H2", "note": "None up to 923 K in rev-vdW-DF2, r²SCAN+rVV10, optB88-vdW and RPBE. Any metal from the precursor by itself grows at this compound face's rates, though it would soon cover the face, so such growth may be false. The precursor's carbon has no sink in the model's main runs, so any that stays shuts the face, and limits the growth by assumption. A lack of deposition by the precursor alone, or a window's upper end, is therefore no sign that it's stable. In the other limit, if its carbon can also become graphite with no barrier, which may be too easy, the precursor alone first goes on depositing at 575 °C in rev-vdW-DF2. Only bare C atoms and chains become graphite, so any other fragments can jam the face, and delay that by over 100 K."}, {"member": "Al(CH3)3", "note": "None up to 923 K in rev-vdW-DF2, r²SCAN+rVV10, optB88-vdW and RPBE. Any metal from the precursor by itself grows at this compound face's rates, though it would soon cover the face, so such growth may be false. The precursor's carbon has no sink in the model's main runs, so any that stays shuts the face, and limits the growth by assumption. A lack of deposition by the precursor alone, or a window's upper end, is therefore no sign that it's stable. In the other limit, if its carbon can also become graphite with no barrier, which may be too easy, the precursor alone first goes on depositing at 575 °C in rev-vdW-DF2. Only bare C atoms and chains become graphite, so any other fragments can jam the face, and delay that by over 100 K."}, {"member": "Al(CH3)3 and then H2", "note": "None up to 923 K in rev-vdW-DF2, r²SCAN+rVV10, optB88-vdW and RPBE. Any metal from the precursor by itself grows at this compound face's rates, though it would soon cover the face, so such growth may be false. The precursor's carbon has no sink in the model's main runs, so any that stays shuts the face, and limits the growth by assumption. A lack of deposition by the precursor alone, or a window's upper end, is therefore no sign that it's stable. In the other limit, if its carbon can also become graphite with no barrier, which may be too easy, the precursor alone first goes on depositing at 575 °C in rev-vdW-DF2. Only bare C atoms and chains become graphite, so any other fragments can jam the face, and delay that by over 100 K."}, {"member": "Al(CH3CH(CH2)CH3)3", "note": "None up to 923 K in rev-vdW-DF2, optB88-vdW and RPBE. Perhaps lower in r²SCAN+rVV10. In optB88-vdW it may lie at a temperature above 673 K whose equations couldn't be integrated. The cycles already deposit from 873 K in RPBE (solid C), and only the favouring of that solid keeps this from counting. How much of it would form wasn't calculated. Any metal from the precursor by itself grows at this compound face's rates, though it would soon cover the face, so such growth may be false. The precursor's carbon has no sink in the model's main runs, so any that stays shuts the face, and limits the growth by assumption. A lack of deposition by the precursor alone, or a window's upper end, is therefore no sign that it's stable. In the other limit, if its carbon can also become graphite with no barrier, which may be too easy, the precursor alone first goes on depositing at 575 °C in rev-vdW-DF2. Only bare C atoms and chains become graphite, so any other fragments can jam the face, and delay that by over 100 K. ", "r²SCAN+rVV10": 323.0}, {"member": "Al(N(CH3)2)3 and then H2", "note": "None up to 923 K in rev-vdW-DF2, r²SCAN+rVV10, optB88-vdW and RPBE. Any metal from the precursor by itself grows at this compound face's rates, though it would soon cover the face, so such growth may be false. The precursor's carbon has no sink in the model's main runs, so any that stays shuts the face, and limits the growth by assumption. A lack of deposition by the precursor alone, or a window's upper end, is therefore no sign that it's stable. In the other limit, if its carbon can also become graphite with no barrier, which may be too easy, the precursor alone first goes on depositing at 575 °C in rev-vdW-DF2. Only bare C atoms and chains become graphite, so any other fragments can jam the face, and delay that by over 100 K."}, {"member": "AlCl3 and then H2", "note": "None up to 923 K in rev-vdW-DF2, r²SCAN+rVV10, optB88-vdW and RPBE. The cycles already deposit from 823 K in r²SCAN+rVV10 (solid C), and only the favouring of that solid keeps this from counting. How much of it would form wasn't calculated. Any metal from the precursor by itself grows at this compound face's rates, though it would soon cover the face, so such growth may be false. The precursor's carbon has no sink in the model's main runs, so any that stays shuts the face, and limits the growth by assumption. A lack of deposition by the precursor alone, or a window's upper end, is therefore no sign that it's stable. In the other limit, if its carbon can also become graphite with no barrier, which may be too easy, the precursor alone first goes on depositing at 575 °C in rev-vdW-DF2. Only bare C atoms and chains become graphite, so any other fragments can jam the face, and delay that by over 100 K."}, {"member": "AlH(CH3)2", "note": "None up to 923 K in rev-vdW-DF2, optB88-vdW and RPBE. With shared crowding, 323 K. Any metal from the precursor by itself grows at this compound face's rates, though it would soon cover the face, so such growth may be false. The precursor's carbon has no sink in the model's main runs, so any that stays shuts the face, and limits the growth by assumption. A lack of deposition by the precursor alone, or a window's upper end, is therefore no sign that it's stable. In the other limit, if its carbon can also become graphite with no barrier, which may be too easy, the precursor alone first goes on depositing at 575 °C in rev-vdW-DF2. Only bare C atoms and chains become graphite, so any other fragments can jam the face, and delay that by over 100 K. Near or below the simulated amounts of C*, DFT's layers rebuild the face or react, so their saturation is unsure, and a real face may go on reacting.", "r²SCAN+rVV10": 348.0}, {"member": "AlH3(N(CH3)3)", "note": "None up to 923 K in rev-vdW-DF2, r²SCAN+rVV10, optB88-vdW and RPBE. With shared crowding, 323 K. Any metal from the precursor by itself grows at this compound face's rates, though it would soon cover the face, so such growth may be false. The precursor's carbon has no sink in the model's main runs, so any that stays shuts the face, and limits the growth by assumption. A lack of deposition by the precursor alone, or a window's upper end, is therefore no sign that it's stable. In the other limit, if its carbon can also become graphite with no barrier, which may be too easy, the precursor alone first goes on depositing at 575 °C in rev-vdW-DF2. Only bare C atoms and chains become graphite, so any other fragments can jam the face, and delay that by over 100 K. At 350 to 400 °C in rev-vdW-DF2 the cycles don't settle, but swing, and their mean is given. Such swings need the model's uniform layer, and may not be real. Near or below the simulated amounts of N*, DFT's layers rebuild the face or react, so their saturation is unsure, and a real face may go on reacting."}, {"member": "AlI3 and then H2", "note": "None up to 923 K in rev-vdW-DF2, r²SCAN+rVV10, optB88-vdW and RPBE. The cycles already deposit from 773 K in rev-vdW-DF2 (solid C) and 823 K in r²SCAN+rVV10 (solid C), and only the favouring of that solid keeps this from counting. How much of it would form wasn't calculated. Any metal from the precursor by itself grows at this compound face's rates, though it would soon cover the face, so such growth may be false. The precursor's carbon has no sink in the model's main runs, so any that stays shuts the face, and limits the growth by assumption. A lack of deposition by the precursor alone, or a window's upper end, is therefore no sign that it's stable. In the other limit, if its carbon can also become graphite with no barrier, which may be too easy, the precursor alone first goes on depositing at 575 °C in rev-vdW-DF2. Only bare C atoms and chains become graphite, so any other fragments can jam the face, and delay that by over 100 K."}]}, {"quantity": "the width of the film's window of self-limited growth up to 400 °C, in K (25 for each temperature in it)", "methods_and_checks": ["Our own mean-field simulations of thermal ALD on one face of the film, every 25 °C from 50 to 650 °C, with rate constants from plane-wave DFT: rev-vdW-DF2's structures and vibrations, and each functional's single points. Doses are 10 Pa of the precursor for 2 s and 100 Pa of each co-reactant for 10 s. optB88-vdW is close kin to rev-vdW-DF2, and RPBE has no dispersion, which can give a molecule a false barrier to landing. The model has only the film's own surface and buries free carbon only where a quantity says so, so it can miss the decomposition that ends a real window. It assumes that by-products never return, so that an uphill cycle can run, that a dose of Si or B limits itself, and that just one layer of a compound film can react in a cycle, and mixes freely. It also assumes that H and a co-reactant's own species don't crowd the precursor's, though in DFT's layers they do. Many windows rest on that, so a note gives rev-vdW-DF2's value with shared crowding where it differs. Each cycle has its own list of steps, whose choice can change a carbon-bearing precursor's growth hundreds of times, and decide whether there is any. A full layer can jam, since a step's products need their whole size in it, which can give a false lack of growth. Growth can be very sensitive to those sizes: making one residue 7% smaller cut one cycle's a hundredfold, and giving fragments that differ only in H their own sizes, in place of one, moved some onsets by over 200 K, in several functionals alike. Growth counts as the film's where it's near its composition, the precursor doesn't go on depositing with its residues, and no one foreign solid stays favoured, with over one atom a nm² of its foreign elements on the face, through all the doses (in unlimited growth, the precursor's) of the last cycle, or of most of the last ones where they swing. One usually is after some dose, so a real film may be impure. Growth doesn't count as self-limited where a longer dose of the precursor, or of a co-reactant with Al or Zn, was found to raise the deposit steeply, to several layers. All four functionals put every checked deposition from a halide, a carbonyl or RuO4 too far uphill, by about half of its enthalpy's mean size, so a lack of growth, or etching, may be false even where they agree. This model missed our pass mark against published processes (70% of each outcome right, and temperatures within 50 K, better than guessing their median and 75% in order). So did an earlier version, whose cases guided its changes. It ran at its own doses, on flat faces, and is fitted to no case, but wasn't built blind to any. Growth counted, self-limited or not, at any temperature that the paper tried, unless one foreign solid stayed favoured. The figures are rev-vdW-DF2's. Its new cases are too few for a pass. Of 6 processes that grew the metal, it grew it in 3, but all of those are just old cases with one more dose. In 6 that grew an oxide or a nitride, it grew no metal, but nothing else either. For 7 precursors, its temperatures of decomposition were a mean 219 K from the published ones (42% of the absolute temperature; +162 K with its sign), or 120 K (23%; +40 K) if their carbon can become graphite, against 85 K for guessing their median. Many of the published ones are only upper bounds, and one is disputed. On the old cases, which are no test of the changes, it grew the metal in 19 of the 24 that did (RPBE in 4, and rev-vdW-DF2 in 2 if every adsorbate crowds every other), and wrongly in 3 of the 11 that didn't. It was off by 78 K (16%; +58 K) in 18 lowest reported temperatures of growth, against 47 K for guessing, and by 267 K (50%; +255 K) in 8 of decomposition, or 126 K (24%; +37 K) with graphite, against 86 K. Temperatures outside 50 to 650 °C count as those ends, and without graphite 9 of the 15 precursors didn't decompose below 650 °C. Most of the processes that grew the metal burn the ligands of Ru, Rh or Ir, and none confirms the model's growth from a chloride, or of a silicide or an aluminide. The model also missed our pass mark on published processes for Co, Cu, Ni, Pt, W and four nitrides, with no silicide or aluminide among them. They were listed beforehand, but the model was then changed after runs on closely related cycles, and a few weren't calculated. In rev-vdW-DF2 it grew the metal in 13 of 15 that did (7 if every adsorbate crowds every other, and 4 in RPBE), though two of those were only a Cu precursor's own decomposition. The count stayed at 13 until more of nitrogen's steps were added, which made it 14, but that came after these results had been seen, so the gain is no test. It grew the metal in just 2 of 12 more that had been set aside as poorer tests. It grew a conducting nitride in 2 of 10 that did, and only from 450 °C. Of 28 that gave an oxide, another nitride or nothing, it wrongly grew the conductor in 11 (4 with that crowding), and nothing in 14. With O₂ or O₃ as the only co-reactant, all 12 processes of Co, Cu, Ni and W really gave oxides, but it gave the metal in 7. It was off by a mean 122 K (23% of the absolute temperature; +89 K with its sign) in 11 lowest reported temperatures of growth, most of all on the nitrides, against 79 K for guessing their median. In 11 temperatures of decomposition, many only bounds and none on Cu or Ni, it was off by 264 K (51%; +264 K), or 135 K (26%; +84 K) with graphite, against 66 K. Those figures count as 650 °C the 2 that didn't grow below that, and the 7 that didn't decompose (1 with graphite)."], "members": [{"member": "Al(C2H5)3", "note": "Any metal from the precursor by itself grows at this compound face's rates, though it would soon cover the face, so such growth may be false. The precursor's carbon has no sink in the model's main runs, so any that stays shuts the face, and limits the growth by assumption. A lack of deposition by the precursor alone, or a window's upper end, is therefore no sign that it's stable. In the other limit, if its carbon can also become graphite with no barrier, which may be too easy, the precursor alone first goes on depositing at 575 °C in rev-vdW-DF2. Only bare C atoms and chains become graphite, so any other fragments can jam the face, and delay that by over 100 K.", "rev-vdW-DF2": 0.0, "r²SCAN+rVV10": 0.0, "optB88-vdW": 0.0, "RPBE": 0.0}, {"member": "Al(CH3)2Cl and then H2", "note": "Any metal from the precursor by itself grows at this compound face's rates, though it would soon cover the face, so such growth may be false. The precursor's carbon has no sink in the model's main runs, so any that stays shuts the face, and limits the growth by assumption. A lack of deposition by the precursor alone, or a window's upper end, is therefore no sign that it's stable. In the other limit, if its carbon can also become graphite with no barrier, which may be too easy, the precursor alone first goes on depositing at 575 °C in rev-vdW-DF2. Only bare C atoms and chains become graphite, so any other fragments can jam the face, and delay that by over 100 K.", "rev-vdW-DF2": 0.0, "r²SCAN+rVV10": 0.0, "optB88-vdW": 0.0, "RPBE": 0.0}, {"member": "Al(CH3)3", "note": "Any metal from the precursor by itself grows at this compound face's rates, though it would soon cover the face, so such growth may be false. The precursor's carbon has no sink in the model's main runs, so any that stays shuts the face, and limits the growth by assumption. A lack of deposition by the precursor alone, or a window's upper end, is therefore no sign that it's stable. In the other limit, if its carbon can also become graphite with no barrier, which may be too easy, the precursor alone first goes on depositing at 575 °C in rev-vdW-DF2. Only bare C atoms and chains become graphite, so any other fragments can jam the face, and delay that by over 100 K.", "rev-vdW-DF2": 0.0, "r²SCAN+rVV10": 0.0, "optB88-vdW": 0.0, "RPBE": 0.0}, {"member": "Al(CH3)3 and then H2", "note": "Any metal from the precursor by itself grows at this compound face's rates, though it would soon cover the face, so such growth may be false. The precursor's carbon has no sink in the model's main runs, so any that stays shuts the face, and limits the growth by assumption. A lack of deposition by the precursor alone, or a window's upper end, is therefore no sign that it's stable. In the other limit, if its carbon can also become graphite with no barrier, which may be too easy, the precursor alone first goes on depositing at 575 °C in rev-vdW-DF2. Only bare C atoms and chains become graphite, so any other fragments can jam the face, and delay that by over 100 K.", "rev-vdW-DF2": 0.0, "r²SCAN+rVV10": 0.0, "optB88-vdW": 0.0, "RPBE": 0.0}, {"member": "Al(CH3CH(CH2)CH3)3", "note": "Any metal from the precursor by itself grows at this compound face's rates, though it would soon cover the face, so such growth may be false. The precursor's carbon has no sink in the model's main runs, so any that stays shuts the face, and limits the growth by assumption. A lack of deposition by the precursor alone, or a window's upper end, is therefore no sign that it's stable. In the other limit, if its carbon can also become graphite with no barrier, which may be too easy, the precursor alone first goes on depositing at 575 °C in rev-vdW-DF2. Only bare C atoms and chains become graphite, so any other fragments can jam the face, and delay that by over 100 K. ", "rev-vdW-DF2": 0.0, "r²SCAN+rVV10": 0.0, "optB88-vdW": 0.0, "RPBE": 0.0}, {"member": "Al(N(CH3)2)3 and then H2", "note": "Any metal from the precursor by itself grows at this compound face's rates, though it would soon cover the face, so such growth may be false. The precursor's carbon has no sink in the model's main runs, so any that stays shuts the face, and limits the growth by assumption. A lack of deposition by the precursor alone, or a window's upper end, is therefore no sign that it's stable. In the other limit, if its carbon can also become graphite with no barrier, which may be too easy, the precursor alone first goes on depositing at 575 °C in rev-vdW-DF2. Only bare C atoms and chains become graphite, so any other fragments can jam the face, and delay that by over 100 K.", "rev-vdW-DF2": 0.0, "r²SCAN+rVV10": 0.0, "optB88-vdW": 0.0, "RPBE": 0.0}, {"member": "AlCl3 and then H2", "note": "Any metal from the precursor by itself grows at this compound face's rates, though it would soon cover the face, so such growth may be false. The precursor's carbon has no sink in the model's main runs, so any that stays shuts the face, and limits the growth by assumption. A lack of deposition by the precursor alone, or a window's upper end, is therefore no sign that it's stable. In the other limit, if its carbon can also become graphite with no barrier, which may be too easy, the precursor alone first goes on depositing at 575 °C in rev-vdW-DF2. Only bare C atoms and chains become graphite, so any other fragments can jam the face, and delay that by over 100 K.", "rev-vdW-DF2": 0.0, "r²SCAN+rVV10": 0.0, "optB88-vdW": 0.0, "RPBE": 0.0}, {"member": "AlH(CH3)2", "note": "With shared crowding, 25 K. Any metal from the precursor by itself grows at this compound face's rates, though it would soon cover the face, so such growth may be false. The precursor's carbon has no sink in the model's main runs, so any that stays shuts the face, and limits the growth by assumption. A lack of deposition by the precursor alone, or a window's upper end, is therefore no sign that it's stable. In the other limit, if its carbon can also become graphite with no barrier, which may be too easy, the precursor alone first goes on depositing at 575 °C in rev-vdW-DF2. Only bare C atoms and chains become graphite, so any other fragments can jam the face, and delay that by over 100 K. Near or below the simulated amounts of C*, DFT's layers rebuild the face or react, so their saturation is unsure, and a real face may go on reacting.", "rev-vdW-DF2": 0.0, "r²SCAN+rVV10": 25.0, "optB88-vdW": 0.0, "RPBE": 0.0}, {"member": "AlH3(N(CH3)3)", "note": "Any metal from the precursor by itself grows at this compound face's rates, though it would soon cover the face, so such growth may be false. The precursor's carbon has no sink in the model's main runs, so any that stays shuts the face, and limits the growth by assumption. A lack of deposition by the precursor alone, or a window's upper end, is therefore no sign that it's stable. In the other limit, if its carbon can also become graphite with no barrier, which may be too easy, the precursor alone first goes on depositing at 575 °C in rev-vdW-DF2. Only bare C atoms and chains become graphite, so any other fragments can jam the face, and delay that by over 100 K. At 350 to 400 °C in rev-vdW-DF2 the cycles don't settle, but swing, and their mean is given. Such swings need the model's uniform layer, and may not be real. Near or below the simulated amounts of N*, DFT's layers rebuild the face or react, so their saturation is unsure, and a real face may go on reacting.", "rev-vdW-DF2": 0.0, "r²SCAN+rVV10": 0.0, "optB88-vdW": 0.0, "RPBE": 0.0}, {"member": "AlI3 and then H2", "note": "Any metal from the precursor by itself grows at this compound face's rates, though it would soon cover the face, so such growth may be false. The precursor's carbon has no sink in the model's main runs, so any that stays shuts the face, and limits the growth by assumption. A lack of deposition by the precursor alone, or a window's upper end, is therefore no sign that it's stable. In the other limit, if its carbon can also become graphite with no barrier, which may be too easy, the precursor alone first goes on depositing at 575 °C in rev-vdW-DF2. Only bare C atoms and chains become graphite, so any other fragments can jam the face, and delay that by over 100 K.", "rev-vdW-DF2": 0.0, "r²SCAN+rVV10": 0.0, "optB88-vdW": 0.0, "RPBE": 0.0}], "agreement": {"margin": 25.0, "all methods but RPBE": {"on_each_member's_sign": {"agree": 0, "disagree": 0, "too_close_to_tell": 10}, "on_each_pair's_order": {"agree": 0, "disagree": 0, "too_close_to_tell": 45}}, "all methods": {"on_each_member's_sign": {"agree": 0, "disagree": 0, "too_close_to_tell": 10}, "on_each_pair's_order": {"agree": 0, "disagree": 0, "too_close_to_tell": 45}}, "r²SCAN+rVV10 against rev-vdW-DF2": {"on_each_member's_sign": {"agree": 0, "disagree": 0, "too_close_to_tell": 10}, "on_each_pair's_order": {"agree": 0, "disagree": 0, "too_close_to_tell": 45}, "mean_difference": 2.5, "mean_absolute_difference_as_percent_of_the_mean_size": null, "mean_absolute_difference_in_changes_between_members_as_percent_of_their_mean_size": null}, "optB88-vdW against rev-vdW-DF2": {"on_each_member's_sign": {"agree": 0, "disagree": 0, "too_close_to_tell": 10}, "on_each_pair's_order": {"agree": 0, "disagree": 0, "too_close_to_tell": 45}, "mean_difference": 0.0, "mean_absolute_difference_as_percent_of_the_mean_size": null, "mean_absolute_difference_in_changes_between_members_as_percent_of_their_mean_size": null}, "RPBE against rev-vdW-DF2": {"on_each_member's_sign": {"agree": 0, "disagree": 0, "too_close_to_tell": 10}, "on_each_pair's_order": {"agree": 0, "disagree": 0, "too_close_to_tell": 45}, "mean_difference": 0.0, "mean_absolute_difference_as_percent_of_the_mean_size": null, "mean_absolute_difference_in_changes_between_members_as_percent_of_their_mean_size": null}}}]}